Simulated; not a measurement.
{"formula": "Sc3Ge5", "space_group": "Fdd2", "property": "orbital make-up of the electronic states", "method": {"name": "r²SCAN, with Löwdin's projections of the states", "program": "our DFT code", "known_error": "In our tests on 61 crystals, our DFT code and VASP agreed within 0.05 eV on a centre and 1 point on a share nine times in ten, but another choice of orbitals often changes a share by 10 to 60% of itself, and typically moves a centre by 0.1 eV, or by 0.3 for an early metal's d and 0.7 for a metal's p."}, "notes": ["Our DFT code projects the states on free atoms' orbitals, made orthogonal by Löwdin's method, and our own script averages over energy, so counts and shares are approximate.", "A shell's centre is the mean energy of the middle 80% of its filled states, over all its element's atoms, and its marks are the means around their 10% and 90% points. Its count includes its share of the bonds, so a formally empty shell has one too.", "Energies are from the Fermi level, and states are counted down to −17 eV. A shell may have gaps between its marks, so its centre is a mean and needn't be a level. Weight in a distant band can pull a mark far out, and the centre too.", "Densities of states are of both spins, and are converged to about 5%, except beside narrow peaks and in dips. Those at the Fermi level are averaged over about 0.1 eV, so beside a steep edge they take in its tail.", "The rest of the states lies in shells that aren't named, such as most elements' outer s, or in no orbital, as between the atoms. Most metals' empty p shells aren't projected on, so their neighbours' counts and shares take in part of that weight.", "The d shell of Sc is wide enough to take in part of the neighbours' states, so its weight in the filled states and at the Fermi level can be too high."], "structure": {"cell": {"a": 5.472, "b": 16.42, "c": 13.307}, "sites": [["Sc", "8a", 0, 0, 0], ["Sc", "16b", 0.0088, 0.1689, 0.5071], ["Ge", "8a", 0, 0, 0.4584], ["Ge", "16b", 0.0092, 0.3362, 0.5872], ["Ge", "16b", 0.0614, 0.1856, 0.9017]], "relaxed_in": "r²SCAN", "starting_structure": "a guess, made by putting other elements into another crystal's structure, and relaxing or resizing it with learned potentials"}, "values": {"filled_shells": {"Sc 3d": {"electrons_per_atom": 2.0, "centre_eV": -2.13, "lower_mark_eV": -7.0, "upper_mark_eV": -0.4}, "Ge 4s": {"electrons_per_atom": 1.4, "centre_eV": -8.97, "lower_mark_eV": -11.8, "upper_mark_eV": -3.4}, "Ge 4p": {"electrons_per_atom": 2.9, "centre_eV": -3.65, "lower_mark_eV": -8.6, "upper_mark_eV": -1.2}}, "states_at_the_fermi_level_per_eV_per_atom": 0.34, "mean_states_per_eV_per_atom_in_ranges_from_the_fermi_level": {"−1.5 to 0 eV": 0.41, "−0.3 to 0 eV": 0.32, "0 to 0.3 eV": 0.36, "0 to 1.5 eV": 0.45}, "shares_at_the_fermi_level_percent": {"Sc 3d": 61, "Ge 4p": 28, "Ge 4s": 6, "the rest": 4}, "states_at_the_fermi_level_per_eV_per_atom_of_its_element": {"Sc 3d": 0.56, "Ge 4s": 0.032, "Ge 4p": 0.15}}, "ground_state": {"method": "r²SCAN", "program": "our DFT code", "energy_above_hull_meV_per_atom": 61, "magnetic_order": "none"}, "notes_on_the_results": {"notes": ["Within 1.5 eV of the Fermi level the density of states, per eV and atom and averaged over about 0.1 eV, is highest (0.75) at the upper end of that range. Within 1.5 eV of the Fermi level it is lowest (0.26) at +0.40 eV."]}, "run_times": {"this_property": ["Our DFT code, r²SCAN single point with density of states (16 atoms, 8×8×8 k-mesh, 14×14×14 k-mesh for the density of states): 2.9 min on 16 vCPUs (AMD EPYC)."]}}